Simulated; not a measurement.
{"formula": "VAlGe", "space_group": "P4/nmm", "property": "orbital make-up of the electronic states", "method": {"name": "r²SCAN, with Löwdin's projections of the states", "program": "our DFT code", "known_error": "In our tests on 61 crystals, our DFT code and VASP agreed within 0.05 eV on a centre and 1 point on a share nine times in ten, but another choice of orbitals often changes a share by 10 to 60% of itself, and typically moves a centre by 0.1 eV, or by 0.3 for an early metal's d and 0.7 for a metal's p."}, "notes": ["Our DFT code projects the states on free atoms' orbitals, made orthogonal by Löwdin's method, and our own script averages over energy, so counts and shares are approximate.", "A shell's centre is the mean energy of the middle 80% of its filled states, over all its element's atoms, and its marks are the means around their 10% and 90% points. Its count includes its share of the bonds, so a formally empty shell has one too.", "Energies are from the Fermi level, and states are counted down to −17 eV. A shell may have gaps between its marks, so its centre is a mean and needn't be a level. Weight in a distant band can pull a mark far out, and the centre too.", "Densities of states are of both spins, and are converged to about 5%, except beside narrow peaks and in dips. Those at the Fermi level are averaged over about 0.1 eV, so beside a steep edge they take in its tail.", "The rest of the states lies in shells that aren't named, such as most elements' outer s, or in no orbital, as between the atoms. Most metals' empty p shells aren't projected on, so their neighbours' counts and shares take in part of that weight."], "values": {"filled_shells": {"V 3d": {"electrons_per_atom": 4.1, "centre_eV": -2.29, "lower_mark_eV": -5.1, "upper_mark_eV": -0.7}, "Al 3p": {"electrons_per_atom": 2.0, "centre_eV": -5.06, "lower_mark_eV": -10.8, "upper_mark_eV": -1.7}, "Ge 4s": {"electrons_per_atom": 1.3, "centre_eV": -9.78, "lower_mark_eV": -11.7, "upper_mark_eV": -5.0}, "Ge 4p": {"electrons_per_atom": 3.1, "centre_eV": -4.2, "lower_mark_eV": -7.2, "upper_mark_eV": -1.9}}, "states_at_the_fermi_level_per_eV_per_atom": 0.52, "mean_states_per_eV_per_atom_in_ranges_from_the_fermi_level": {"−1.5 to 0 eV": 0.35, "−0.3 to 0 eV": 0.32, "0 to 0.3 eV": 0.86, "0 to 1.5 eV": 0.97}, "shares_at_the_fermi_level_percent": {"V 3d": 77, "Al 3p": 9, "Ge 4p": 5, "Ge 4s": 1, "the rest": 8}, "states_at_the_fermi_level_per_eV_per_atom_of_its_element": {"V 3d": 1.21, "Al 3p": 0.15, "Ge 4s": 0.015, "Ge 4p": 0.074}}, "structure": {"origin_choice": 2, "cell": {"a": 3.855, "c": 6.202}, "sites": [["V", "2a", 0.75, 0.25, 0], ["Al", "2c", 0.25, 0.25, 0.309], ["Ge", "2c", 0.25, 0.25, 0.7153]], "relaxed_in": "r²SCAN", "starting_structure": "a guess, made by putting other elements into another crystal's structure, and relaxing or resizing it with learned potentials"}, "ground_state": {"method": "r²SCAN", "program": "our DFT code", "energy_above_hull_meV_per_atom": 22, "magnetic_order": "none"}, "notes_on_the_results": {"notes": ["Within 1.5 eV of the Fermi level the density of states, per eV and atom and averaged over about 0.1 eV, is highest (1.40) at +0.85 eV. It stays above half of that from +0.08 to +1.28 eV. Within 1.5 eV of the Fermi level it is lowest (0.16) at −0.60 eV."]}, "run_times": {"this_property": ["Our DFT code, r²SCAN single point with density of states (6 atoms, 486 k-points, 3,179-point k-mesh for the density of states): 24 s on 4 vCPUs (AMD EPYC)."]}}